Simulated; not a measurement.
{"property": "how strain changes a point defect's energies", "host": "In0.5Ga0.5As ordered in (001) planes", "formula": "InGaAs2", "defect": "Be on a site of Ga paired with S on a site of As", "symbol": "Be_Ga–S_As", "method": "Plane-wave PAW DFT, in a supercell of 256 sites with one k-point away from Γ, Gaussian smearing of 0.01 eV and no symmetry, at 0 K and without vibrations, dispersion or spin–orbit coupling. Each charge starts from its own lowest site, structure and spin, which a search of many sites, rebonded shapes and random moves had found in r²SCAN and HSE06, without strain and with an older build. HSE06 relaxed the atoms to 0.005 eV/Å without strain, and to 0.01 at each strain of the series. DD-r²SCAN and r²SCAN each moved the atoms again, without strain. Each method has its own lattice and elastic constants, and its cutoff's middle is 390 eV in HSE06, 450 eV in DD-r²SCAN and 450 eV in r²SCAN. DD-r²SCAN is a dielectric-dependent global hybrid on r²SCAN, whose 8.0% of exact exchange is the inverse of r²SCAN's optical permittivity. Each relaxed cell was searched for lower electronic states. A strained one starts from the unstrained structure and magnetic order, so another form may come lower under strain. Dipoles come from the stress less the perfect supercell's, averaged over the defect's own symmetry.", "known_error": "Against measurements, and as a share of their mean size, HSE06 missed the volumes of 12 dopants in Si, Ge, GaAs and diamond by 20% on average, the pressure shifts of 16 levels in Si, Ge, GaAs and InP by 19%, and the traceless dipoles of 6 defects in Si and diamond by 26%, with every clear sign right. Most of those levels' shifts are largely the band's own. No other host was checked, and so no oxide or nitride.", "definitions": "Strain and stress are positive in tension. The conventional cell's a lies along x and its b in the plane of x and y, and tensors are listed as xx, yy, zz, yz, xz and xy. The elastic dipole is minus the formation energy's slope in the strain, with the atoms' chemical potentials fixed. The relaxation volume is that energy's slope in the pressure, where 1 Å³ is 6.24 meV/GPa. It's the crystal's change of volume at a fixed number of sites. An atom's listed neighbours are only its nearest, and may leave out bonds that are over about a tenth longer. This ordered cell's [1 0 0] is zinc blende's [1 1 0]. Under biaxial strain the crystal is a film on the named plane with a free face, and under uniaxial stress a bar along the named direction with free sides, both by linear elasticity. Slopes are for the printed orientation under each equivalent plane or direction. The series takes at each sign the one that lowers the energy most, as if the defect could turn. The values hold only for the printed form and its copies under the host's symmetry. Any form on an unlike site or along an unlike bond wasn't strained, though it can lie close in energy and have slopes of the other sign.", "notes": [], "host_crystal": {"space_group": "P-4m2", "a_b_c_Å": {"HSE06": [4.16, 4.16, 5.926], "DD-r²SCAN": [4.144, 4.144, 5.91], "r²SCAN": [4.153, 4.153, 5.922]}, "volume_per_atom_Å3": {"HSE06": 25.64, "DD-r²SCAN": 25.38, "r²SCAN": 25.54}, "bulk_modulus_GPa": {"HSE06": 64, "DD-r²SCAN": 66, "r²SCAN": 64}, "elastic_constants_in_HSE06_GPa": {"C11": 119, "C12": 24, "C13": 47, "C33": 100, "C44": 47, "C66": 25}, "band_gap_eV": {"HSE06": 0.61, "DD-r²SCAN": 0.67, "r²SCAN": 0.3}, "gap_under_pressure_meV_per_GPa": {"HSE06": 103.9, "DD-r²SCAN": 99.5, "r²SCAN": 96.0}}, "states": [{"charge": 0, "net_spin_μB": 0, "structure_in_HSE06": {"point_group_within_0.04_Å": "m", "in_words": "One Be has 3 As at 2.32 to 2.33 Å and 1 S at 2.32 Å, and lies on a site of Ga, which in the perfect crystal has 4 neighbours at a mean 2.49 Å. One S has 1 Be at 2.32 Å, 1 Ga at 2.51 Å and 2 In at 2.64 Å, and lies on a site of As, which in the perfect crystal has 4 neighbours at a mean 2.56 Å.", "nearest_atoms_Å": ["Be 0.97 0.00 0.63", "S -0.97 0.00 -0.64", "As 1.01 -1.93 1.92", "As 1.01 1.93 1.92", "As 2.94 0.00 -0.60", "Ga -3.11 0.00 0.69", "In -1.03 -2.07 -2.27", "In -1.03 2.07 -2.27"]}, "Bader_charges_and_volumes_in_HSE06": "Be +1.57 e and 3.1 Å³; S -1.12 e and 30.7 Å³; the perfect host's As -0.83 e and 31.3 Å³; the perfect host's Ga +0.83 e and 17.1 Å³; the perfect host's In +0.84 e and 22.9 Å³", "elastic_dipole_eV": {"HSE06": [-6.8, -7.7, -7.3, 0.0, -0.2, 0.0], "DD-r²SCAN": [-6.5, -7.5, -7.1, 0.0, -0.1, 0.0], "r²SCAN": [-6.5, -7.4, -6.9, 0.0, -0.2, 0.0]}, "relaxation_volume_Å3": {"HSE06": -18.2, "DD-r²SCAN": -17.0, "r²SCAN": -17.4}, "slopes_of_the_formation_energy": {"meV_per_%_of_biaxial_strain": {"(0 0 1)": {"HSE06": 77, "DD-r²SCAN": 72, "r²SCAN": 72}}, "meV_per_%_of_strain_under_uniaxial_stress": {"[1 0 0]": {"HSE06": 33, "DD-r²SCAN": 31, "r²SCAN": 31}, "[0 1 0]": {"HSE06": 42, "DD-r²SCAN": 40, "r²SCAN": 40}}}}], "agreement_of_the_methods": "Each of the defect's volumes and slopes has 3 methods. Of the 4 that aren't close to zero, they agree on every sign, and their range is a median 7% of the largest size.", "series_in_HSE06": {"hydrostatic_pressure": {"volume_change_%": [-1.5, 0.0, 1.5], "pressure_GPa": [1.0, 0.0, -0.92], "band_gap_eV": [0.708, 0.608, 0.509], "charge_0": {"change_in_formation_energy_meV": [-112, 0, 106], "mean_distance_from_Be_to_its_3_nearest_As_Å": [2.307, 2.322, 2.336], "mean_distance_from_S_to_its_1_nearest_Be_Å": [2.297, 2.322, 2.346]}}, "biaxial_strain_on_(0 0 1)": {"strain_%": [-2.0, -1.0, 0.0, 1.0, 2.0], "stress_GPa": [-2.12, -1.02, 0.0, 0.96, 1.85], "volume_change_per_unit_strain": 1.05, "band_gap_eV": [0.675, 0.645, 0.608, 0.566, 0.484], "charge_0": {"change_in_formation_energy_meV": [-165, -80, 0, 74, 142], "mean_distance_from_Be_to_its_3_nearest_As_Å": [2.299, 2.311, 2.322, 2.333, 2.343], "mean_distance_from_S_to_its_1_nearest_Be_Å": [2.277, 2.299, 2.322, 2.343, 2.373]}}, "uniaxial_stress_along_[1 0 0]_unless_another_is_named": {"strain_%": [-1.0, 0.0, 1.0], "stress_GPa": [-0.99, 0.0, 0.95], "volume_change_per_unit_strain": 0.52, "band_gap_eV": [0.587, 0.608, 0.552], "charge_0": {"direction": ["[0 1 0]", null, "[1 0 0]"], "change_in_formation_energy_meV": [-43, 0, 32], "mean_distance_from_Be_to_its_3_nearest_As_Å": [2.313, 2.322, 2.323], "mean_distance_from_S_to_its_1_nearest_Be_Å": [2.326, 2.322, 2.35]}}}, "run_times": ["HSE06 relaxation and search for lower states of the perfect supercell, in the DFT code (256 atoms): 104 s on one H200.", "HSE06 relaxation and search for lower states, in the DFT code (256 atoms): 114 s on one H100.", "HSE06 relaxations and searches for lower states under strain of the perfect supercell, in the DFT code, 4 runs (256 atoms): 194 to 353 s each on one H200.", "HSE06 relaxations and searches for lower states under strain, in the DFT code (256 atoms): 845 s on one H100.", "DD-r²SCAN relaxation and search for lower states of the perfect supercell, in the DFT code (256 atoms): 133 s on one H200.", "DD-r²SCAN relaxation and search for lower states, in the DFT code (256 atoms): 152 s on one H100.", "r²SCAN relaxation and search for lower states of the perfect supercell, in the DFT code (256 atoms): 312 s on 32 vCPUs (AMD EPYC).", "r²SCAN relaxation and search for lower states, in the DFT code (256 atoms): 632 s on 32 vCPUs (AMD EPYC 9755)."]}